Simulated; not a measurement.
{"formula": "ScAg6Si2", "space_group": "P4/mmm", "property": "Bader charges", "method": {"name": "r²SCAN, with Bader's analysis of the density", "program": "our DFT code", "known_error": "In our tests on over 100 crystals, our DFT code's and VASP's mean charges of an element differed by 0.01 e in the median, and by about 0.3 e at most, in perchlorates, where our DFT code's match a calculation with all the electrons."}, "notes": ["Sites are numbered by element in the order of the structure's list, and are given only where an element's atoms differ by 0.05 e or more.", "A Bader charge is not an oxidation state: in a salt it's usually smaller, and in an alloy it also counts how the atoms share the space.", "Our own script averages the atoms' charges, and gives any maximum of the density on a bond between two like atoms of a non-metal or metalloid to those atoms.", "Electrons between the atoms, as in an electride, count as an atom's unless the density has a maximum there."], "values": {"mean_charges_e": {"Sc": 1.61, "Ag": -0.14, "Si": -0.39}, "charges_of_unlike_sites_e": {"Ag1": -0.04, "Ag2": -0.02, "Ag3": -0.19}, "mean_basin_volumes_Å3": {"Sc": 12.6, "Ag": 17.8, "Si": 18.6}}, "structure": {"cell": {"a": 4.025, "c": 9.655}, "sites": [["Sc", "1a", 0, 0, 0], ["Ag", "1b", 0, 0, 0.5], ["Ag", "1d", 0.5, 0.5, 0.5], ["Ag", "4i", 0, 0.5, 0.2772], ["Si", "2h", 0.5, 0.5, 0.1157]], "relaxed_in": "r²SCAN", "starting_structure": "a guess, made by putting other elements into a known structure and scaling its cell"}, "ground_state": {"method": "r²SCAN", "program": "our DFT code", "energy_above_hull_meV_per_atom": 82, "magnetic_order": "none"}, "run_times": {"this_property": ["Our DFT code, r²SCAN single point with Bader charges (9 atoms, 576 k-points): 25 s on 4 vCPUs (AMD EPYC)."]}}